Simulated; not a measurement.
{"series": "Adsorption of the methylchlorosilanes on α-cristobalite SiO₂(101) with 2.4 OSiMe₃ and 2.4 OH per nm²", "what_changes": "the number of Cl", "about": "These values are gathered from the members' own records, and the series may have further members that aren't given here. A pair of members is compared in the methods that have both. The methods disagree on it if two put it in opposite orders, each by more than any stated margin, and it's otherwise too close to tell if one is within that margin. Signs are counted likewise. A percentage is null where the mean size is within the margin. Agreement between methods doesn't show that they're right.", "quantities": [{"quantity": "adsorption energy, in eV", "methods_and_checks": ["Plane-wave PAW DFT, with one adsorbate in a periodic slab's cell. A learned potential proposed the poses, r²SCAN+rVV10 relaxed the best, and the other functionals took its lowest structure, which they relaxed again on metals and left as it was elsewhere, so another form may be lower in them. Each value is for the lowest structure found in which the adsorbate stays whole, counted from the clean slab and the free adsorbate, and is negative for binding. A member that reacted in every start, or in effect in its lowest structure, is missing. Reactions weren't searched for and no barrier was calculated, so a member with no remark on a lower product may be only metastable too. Members can also differ in their cell, as each one's coverage shows, and unlike surfaces in their slab's thickness and in how fully they're ended."], "members": [{"member": "SiMe4", "note": "0.6 per nm²; no bond to the surface, reaching below the outermost atoms; its class is unchecked against measurements; its own record has a doubt", "r²SCAN+rVV10": -0.35, "rev-vdW-DF2": -0.32, "RPBE-D3": -0.39, "HSE06-D3": -0.41, "ωB97M-V": -0.42}, {"member": "SiMe3Cl", "note": "0.6 per nm²; no bond to the surface; its class is unchecked against measurements", "r²SCAN+rVV10": -0.4, "rev-vdW-DF2": -0.36, "RPBE-D3": -0.41, "HSE06-D3": -0.47, "ωB97M-V": -0.48}, {"member": "SiMe2Cl2", "note": "0.6 per nm²; no bond to the surface; its class is unchecked against measurements", "r²SCAN+rVV10": -0.42, "rev-vdW-DF2": -0.38, "RPBE-D3": -0.43, "HSE06-D3": -0.5, "ωB97M-V": -0.5}, {"member": "SiMeCl3", "note": "0.6 per nm²; no bond to the surface; its class is unchecked against measurements", "r²SCAN+rVV10": -0.42, "rev-vdW-DF2": -0.37, "RPBE-D3": -0.42, "HSE06-D3": -0.51, "ωB97M-V": -0.49}, {"member": "SiCl4", "note": "0.6 per nm²; no bond to the surface; its class is unchecked against measurements; its own record has a doubt", "r²SCAN+rVV10": -0.37, "rev-vdW-DF2": -0.34, "RPBE-D3": -0.36, "HSE06-D3": -0.46, "ωB97M-V": -0.44}], "agreement": {"margin": 0.05, "all methods": {"on_each_member's_sign": {"agree": 5, "disagree": 0}, "on_each_pair's_order": {"agree": 0, "disagree": 0, "too_close_to_tell": 10}}, "rev-vdW-DF2 against r²SCAN+rVV10": {"on_each_member's_sign": {"agree": 5, "disagree": 0}, "on_each_pair's_order": {"agree": 1, "disagree": 0, "too_close_to_tell": 9}, "mean_difference": 0.038, "mean_absolute_difference_as_percent_of_the_mean_size": 9.7, "mean_absolute_difference_in_changes_between_members_as_percent_of_their_mean_size": null}, "RPBE-D3 against r²SCAN+rVV10": {"on_each_member's_sign": {"agree": 5, "disagree": 0}, "on_each_pair's_order": {"agree": 0, "disagree": 0, "too_close_to_tell": 10}, "mean_difference": -0.01, "mean_absolute_difference_as_percent_of_the_mean_size": 3.6, "mean_absolute_difference_in_changes_between_members_as_percent_of_their_mean_size": null}, "HSE06-D3 against r²SCAN+rVV10": {"on_each_member's_sign": {"agree": 5, "disagree": 0}, "on_each_pair's_order": {"agree": 2, "disagree": 0, "too_close_to_tell": 8}, "mean_difference": -0.078, "mean_absolute_difference_as_percent_of_the_mean_size": 19.9, "mean_absolute_difference_in_changes_between_members_as_percent_of_their_mean_size": null}, "ωB97M-V against r²SCAN+rVV10": {"on_each_member's_sign": {"agree": 5, "disagree": 0}, "on_each_pair's_order": {"agree": 2, "disagree": 0, "too_close_to_tell": 8}, "mean_difference": -0.074, "mean_absolute_difference_as_percent_of_the_mean_size": 18.9, "mean_absolute_difference_in_changes_between_members_as_percent_of_their_mean_size": null}}}]}